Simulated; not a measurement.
{"material": "Cmcm YSi(010) on P6₃/mmc LaSeF(10-12)", "family": "metals on semiconductors and insulators", "design": {"substrate": "LaSeF", "film": "YSi", "fit": 1}, "method": "One abrupt interface between two stoichiometric slabs in vacuum, at 0 K, with the film strained to the substrate. Indices are on the axes of each space group's standard setting. Each crystal was relaxed beforehand in r²SCAN+rVV10 in VASP. The learned potential PET-MAD ranked its faces and endings, and with D3 chose the arrangement, and but for magnetic metals and some other magnets set the film's thinning and inner displacements and each slab's far face, which DFT holds as they are. r²SCAN+rVV10 in our DFT code (PAW, 480 eV, dipole correction) relaxed up to 6 Å on each side of the interface, and the same atoms of each slab alone, for up to three pairs of endings. The values are those of the pair with the highest work of separation less the cost of its two cuts, which is the potential's less what the bare slabs gain in DFT. Band edges are those of the unstrained bulk crystals in HSE06, plus any spin–orbit shift from r²SCAN in VASP, lined up by the atoms' potentials in each slab's middle, and followed to the interface along any field there.", "check_against_measurements": {"summary": "The barriers were compared with published measurements on 249 pairs, whatever face was measured and with a pair's two barriers related by its measured gap, and were 0.45 eV off for electrons and 0.53 for holes (root mean square), with the largest misses on wide gaps. Their differences between two substrates under one metal beat predicting none, though for electrons only narrowly without the gaps of over 5 eV, but those between two metals on one substrate didn't: they were 0.44 eV off against 0.38, though 70% of those measured at 0.2 eV or more had the right sign. The works were compared with those of 62 pairs, mostly from liquid drops on ceramics or glass and then raised by 28% (the median by which the solid metals' calculated surface energies exceed their liquids' measured surface tensions), and were 0.76 J/m² too high on average, most of all on nitrides, SiC and diamond, and their differences were worse than predicting none (1.04 against 0.54 J/m²). The dipole is unchecked. Where two metals' barriers were calculated to differ by 0.65 eV or more, the measured difference was typically a third of that, so a ranking of metals is the calculation's, and may not hold in real contacts. The 25 electron barriers that were calculated at 0.6 eV or less, with 1.5 eV or more for holes, were 0.5 eV too low on average. About a fifth of the library was added after this comparison: most of its magnets, ordered alloys and semimetals, every crystal of over 24 atoms, and those with Pr, Nd or a noble gas. Eleven electron barriers with those metals, seven of them Cr's, were then 0.77 eV off, or 0.43 without Cr on BN, which was 2.2 eV too low. Three more were stopped unfinished.", "properties": {"electron barrier": {"bar": "missed, with an error in a change of substrate of 0.63 eV, against a bar of 0.40 and 1.31 for predicting no change", "least_change_taken_as_resolved": "0.65 eV"}, "hole barrier": {"bar": "missed, with an error in a change of substrate of 0.80 eV, against a bar of 0.40 and 1.71 for predicting no change", "least_change_taken_as_resolved": "0.8 eV"}}, "failed": {"a barrier's change between two metals on one substrate": "an error of 0.44 eV, against a bar of 0.40 and 0.38 for predicting no change", "work of separation": "an error in a change of 1.04 J/m², against a bar of 0.45 and 0.54 for predicting no change"}}, "known_limit": "Against measurements of liquid metals on crystals with a gap, this method's works of separation did worse than predicting no change. They are those of ideal, clean faces, and can be many times the measured ones, above all on diamond, SiC and nitrides.", "warnings": ["Nothing tests how far the two crystals would react in time, or whether this interface could be grown. Other faces, endings or oxygen contents can give very different values."], "caution": "Some of these results are doubtful; see the notes after them.", "substrate": {"formula": "LaSeF", "space_group": "P6_3/mmc", "lattice_lengths_A": [4.205, 4.205, 8.193], "face": "(10-12)", "cells_in_the_ending": 1, "outer_planes_before_relaxing": "LaF, Se₂ at 0.5 Å, LaF at 0.9 Å, LaF at 2.7 Å", "on_the_relaxed_bare_face": "each element's outermost atom lies at a depth of 0.0 Å for F, 0.9 Å for La and 1.4 Å for Se", "hse06_gap_eV": 2.45, "r2scan_rvv10_gap_without_spin_orbit_coupling_eV": 2.08, "spin_orbit_coupling_included": true, "bare_ionisation_energy_eV": 5.63, "bare_electron_affinity_eV": 3.18}, "film": {"formula": "YSi", "space_group": "Cmcm", "lattice_lengths_A": [4.276, 10.526, 3.837], "face": "(010)", "cells_in_the_ending": 1, "outer_planes_before_relaxing": "Y, Si at 0.7 Å, Si at 2.3 Å, Y at 3.0 Å", "on_the_relaxed_bare_face": "each element's outermost atom lies at a depth of 0.0 Å for Y and 0.6 Å for Si", "note": "The lattice lengths are the unstrained crystal's, and the bare levels the strained film's.", "bare_work_function_eV": 2.59}, "fit": "3 cells of YSi(010) on 1 of LaSeF(10-12), with [100] along [1-210], in 46.1 Å² and 78 atoms; the film is strained by −1.7% and −4.8% in the plane and +1.0% along its normal", "values": {"electron_barrier_eV": -0.05, "hole_barrier_eV": 2.5, "work_of_separation_J_per_m2": 1.44, "shortest_distance_across_A": 2.22, "interface_dipole_eV": -0.54}, "standard_errors": {"electron_barrier_eV": 0.2, "hole_barrier_eV": 0.2, "interface_dipole_eV": 0.2}, "definitions": {"electron_barrier_eV": "The substrate's conduction edge less the Fermi level.", "hole_barrier_eV": "The Fermi level less the substrate's valence edge.", "work_of_separation_J_per_m2": "The energy to part the interface into two relaxed slabs, with the film still strained.", "shortest_distance_across_A": "The shortest distance between an atom of the substrate and one of the film.", "interface_dipole_eV": "How far joining raises the film's levels against the substrate's, from where a common vacuum level puts them.", "standard_errors": "Rough allowances for tied endings, a field in a slab, charge in r²SCAN's bands or a semimetal's gap on the k-mesh. They aren't statistical, and leave out the method's own error."}, "search": ["the learned potential PET-MAD, with D3's dispersion, relaxed 32 placings, and has a work of separation of 1.59 J/m² for this one", "LaSeF ends, before relaxing and in one cell of its face, in LaF, Se₂ at 0.5 Å, LaF at 0.9 Å, LaF at 2.7 Å", "YSi ends, before relaxing and in one cell of its face, in Y, Si at 0.7 Å, Si at 2.3 Å, Y at 3.0 Å"], "other_endings": [], "bonding": "shortest distance across 2.22 Å (Y–F, the film's atom first); contacts within 1.17 times their covalent radii and 0.7 Å of both atoms' shortest: Y–F 4.3 per nm² at 2.22–2.31 Å, Y–Se 2.2 per nm² at 2.86 Å, Si–La 2.2 per nm² at 3.13 Å", "structure": {"cell_A": [[4.205, 0.0, 0.0], [0.0, 10.963, 0.0], [0.0, 0.0, 48.0]], "symbols": "La F Se Se La F La F Se Se La F La F Se Se La F La F Se Se La F La F Se Se La F La F Se Se La F La F Se Se La F Y Si Si Y Y Si Si Y Y Si Si Y Y Si Si Y Y Si Si Y Y Si Si Y Y Si Si Y Y Si Si Y Y Si Si Y", "substrate_atoms": 42, "positions_from_the_learned_potential_A": [[0.0, 4.22, 7.83], [2.11, 10.0, 7.32], [4.2, 7.38, 8.01], [2.1, 2.07, 7.79], [0.0, 10.4, 8.27], [2.1, 5.15, 8.25], [2.1, 6.84, 10.1], [0.0, 1.19, 10.08], [2.1, 9.87, 10.62], [4.2, 4.35, 10.68], [2.11, 1.96, 11.06], [0.0, 7.52, 11.15], [4.21, 9.1, 12.9], [2.1, 3.62, 12.9], [4.21, 1.28, 13.36], [2.1, 6.76, 13.36], [0.0, 4.43, 13.81], [2.1, 9.91, 13.81], [2.1, 0.56, 15.63], [4.21, 6.04, 15.63], [2.1, 3.7, 16.08], [4.21, 9.18, 16.08], [2.1, 6.85, 16.53], [0.0, 1.37, 16.53], [4.21, 2.98, 18.35], [2.1, 8.46, 18.35], [4.21, 6.12, 18.8], [2.1, 0.64, 18.8], [0.0, 9.27, 19.26], [2.1, 3.79, 19.26], [2.11, 5.46, 21.01], [0.0, 10.87, 21.05], [2.1, 8.57, 21.59], [4.2, 3.06, 21.57], [2.11, 0.67, 21.99], [0.0, 6.26, 22.0], [0.0, 7.97, 23.77], [2.1, 2.32, 24.81], [0.0, 0.07, 24.19], [2.1, 5.58, 24.22], [4.2, 3.41, 24.5], [2.11, 8.56, 24.94], [2.09, 10.96, 40.68], [4.19, 9.13, 40.0], [4.19, 10.96, 38.43], [2.09, 9.13, 37.7], [4.19, 10.95, 35.42], [2.09, 9.13, 34.7], [2.09, 10.95, 33.11], [4.19, 9.13, 32.4], [2.09, 0.01, 30.14], [4.2, 9.12, 29.43], [4.2, 10.95, 27.93], [2.09, 9.18, 27.07], [2.09, 3.65, 40.68], [4.19, 1.82, 40.0], [4.19, 3.65, 38.43], [2.09, 1.82, 37.7], [4.19, 3.65, 35.42], [2.09, 1.82, 34.7], [2.09, 3.64, 33.11], [4.19, 1.82, 32.4], [2.09, 3.66, 30.1], [4.2, 1.85, 29.39], [4.2, 3.62, 27.69], [2.09, 1.75, 27.05], [2.09, 7.3, 40.68], [4.19, 5.48, 40.0], [4.19, 7.3, 38.43], [2.09, 5.47, 37.7], [4.19, 7.3, 35.42], [2.09, 5.47, 34.7], [2.09, 7.3, 33.11], [4.19, 5.47, 32.4], [2.09, 7.29, 30.11], [4.2, 5.46, 29.33], [4.2, 7.34, 27.81], [2.09, 5.5, 27.07]], "relaxed_positions_A": [[0.0, 4.22, 7.83], [2.11, 10.0, 7.32], [4.2, 7.38, 8.01], [2.1, 2.07, 7.79], [0.0, 10.4, 8.27], [2.1, 5.15, 8.25], [2.1, 6.84, 10.1], [0.0, 1.19, 10.08], [2.1, 9.87, 10.62], [4.2, 4.35, 10.68], [2.11, 1.96, 11.06], [0.0, 7.52, 11.15], [4.21, 9.1, 12.9], [2.1, 3.62, 12.9], [4.21, 1.28, 13.36], [2.1, 6.76, 13.36], [0.0, 4.43, 13.81], [2.1, 9.91, 13.81], [2.1, 0.56, 15.63], [4.21, 6.04, 15.63], [2.1, 3.7, 16.08], [4.21, 9.18, 16.08], [2.1, 6.85, 16.53], [0.0, 1.37, 16.53], [4.21, 2.98, 18.35], [2.1, 8.46, 18.35], [4.21, 6.12, 18.8], [2.1, 0.64, 18.8], [0.0, 9.27, 19.26], [2.1, 3.79, 19.26], [2.1, 5.43, 21.05], [-0.0, 10.86, 21.02], [2.1, 8.55, 21.56], [4.2, 3.05, 21.56], [2.1, 0.64, 22.02], [-0.0, 6.24, 21.99], [-0.0, 7.94, 23.79], [2.1, 2.33, 24.81], [-0.0, 0.04, 24.15], [2.1, 5.57, 24.22], [4.2, 3.39, 24.56], [2.1, 8.55, 24.91], [2.1, 10.97, 40.69], [4.2, 9.14, 40.01], [4.2, 10.96, 38.43], [2.1, 9.14, 37.7], [4.2, 10.96, 35.43], [2.1, 9.14, 34.71], [2.1, 10.96, 33.12], [4.2, 9.14, 32.4], [2.1, 0.01, 30.13], [4.2, 9.14, 29.44], [4.2, 10.95, 27.91], [2.1, 9.18, 27.04], [2.1, 3.66, 40.69], [4.2, 1.83, 40.01], [4.2, 3.66, 38.43], [2.1, 1.83, 37.7], [4.2, 3.65, 35.43], [2.1, 1.83, 34.71], [2.1, 3.65, 33.12], [4.2, 1.83, 32.4], [2.1, 3.66, 30.07], [4.2, 1.85, 29.41], [4.2, 3.63, 27.68], [2.1, 1.73, 27.04], [2.1, 7.31, 40.69], [4.2, 5.48, 40.01], [4.2, 7.31, 38.43], [2.1, 5.48, 37.7], [4.2, 7.31, 35.43], [2.1, 5.48, 34.71], [2.1, 7.31, 33.12], [4.2, 5.48, 32.4], [2.1, 7.31, 30.09], [4.2, 5.47, 29.36], [4.2, 7.36, 27.81], [2.1, 5.54, 27.08]], "largest_force_eV_per_A": 0.012}, "notes_on_the_results": {"warnings": ["The Fermi level has reached r²SCAN's own conduction band, whose carriers hold it back, so the barriers are less sure. The edges are read just behind the relaxed atoms.", "A negative barrier's size isn't reliable, since the edges were corrected after the charge had settled, and the k-mesh misses the band's extremum. It means that there is little or no barrier, and that the other is about the gap.", "Alone, the slab of LaSeF has rearranged, moving an atom of F by 1.8 Å. Its bare levels are that slab's, and the work is measured against it."]}, "run_times": ["structure search with the learned potential PET-MAD and D3 (78 atoms): 168 s on 16 vCPUs (AMD EPYC).", "r²SCAN+rVV10 potentials and edges of a bulk crystal in our DFT code (6 atoms): 6 s on 16 vCPUs (AMD EPYC).", "HSE06 band edges of a bulk crystal in our DFT code (6 atoms): 10 s on 16 vCPUs (AMD EPYC).", "r²SCAN+rVV10 relaxation of a slab in our DFT code, 2 runs (42 to 78 atoms): 55 to 157 s each on 16 vCPUs (AMD EPYC).", "r²SCAN+rVV10 single point of a slab in our DFT code, 2 runs (42 to 78 atoms): 53 to 188 s each on 16 vCPUs (AMD EPYC).", "r²SCAN+rVV10 relaxation of a slab in our DFT code (36 atoms): 62 s on 16 vCPUs (AMD EPYC).", "r²SCAN+rVV10 single point of a slab in our DFT code (36 atoms): 123 s on 16 vCPUs (Intel Xeon)."]}